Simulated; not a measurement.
{"formula": "CmIr3P", "space_group": "I4mm", "property": "orbital make-up of the electronic states", "method": {"name": "r²SCAN, with Löwdin's projections of the states", "program": "our DFT code", "known_error": "In our tests on 61 crystals, our DFT code and VASP agreed within 0.05 eV on a centre and 1 point on a share nine times in ten, but another choice of orbitals often changes a share by 10 to 60% of itself, and typically moves a centre by 0.1 eV, or by 0.3 for an early metal's d and 0.7 for a metal's p."}, "notes": ["Our DFT code projects the states on free atoms' orbitals, made orthogonal by Löwdin's method, and our own script averages over energy, so counts and shares are approximate.", "A shell's centre is the mean energy of the middle 80% of its filled states, over all its element's atoms, and its marks are the means around their 10% and 90% points. Its count includes its share of the bonds, so a formally empty shell has one too.", "Energies are from the Fermi level, and states are counted down to −12 eV, or −17 for Cm 6d and P 3p. A shell may have gaps between its marks, so its centre is a mean and needn't be a level. Weight in a distant band can pull a mark far out, and the centre too.", "In reality the 5f states of Cm are much changed by spin–orbit coupling and by correlation, which are left out, so their figures are only a rough guide.", "Densities of states are of both spins, and are converged to about 5%, except beside narrow peaks and in dips. Those at the Fermi level are averaged over about 0.1 eV, so beside a steep edge they take in its tail.", "The rest of the states lies in shells that aren't named, such as most elements' outer s, or in no orbital, as between the atoms. Most metals' empty p shells aren't projected on, so their neighbours' counts and shares take in part of that weight.", "The d shell of Cm is wide enough to take in part of the neighbours' states, so its weight in the filled states and at the Fermi level can be too high.", "These states are calculated without spin–orbit coupling, which would split Ir 5d.", "The remaining notes are on the crystal's structure and ground state.", "Nearly all the compounds of Cm from which the hull is built are copies of like elements' compounds, so a missing competing phase is likelier than usual.", "r²SCAN can choose the wrong magnetic order in a metal."], "caution": "The crystal's structure or ground state is in some doubt; see the notes after the results.", "values": {"filled_shells": {"Cm 6d": {"electrons_per_atom": 2.3, "centre_eV": -3.19, "lower_mark_eV": -8.0, "upper_mark_eV": -0.7}, "Cm 5f": {"electrons_per_atom": 7.2, "centre_eV": -2.75, "lower_mark_eV": -3.3, "upper_mark_eV": -2.1}, "Ir 5d": {"electrons_per_atom": 7.9, "centre_eV": -2.98, "lower_mark_eV": -5.6, "upper_mark_eV": -0.7}, "P 3p": {"electrons_per_atom": 3.3, "centre_eV": -5.71, "lower_mark_eV": -7.4, "upper_mark_eV": -2.1}}, "states_at_the_fermi_level_per_eV_per_atom": 0.56, "mean_states_per_eV_per_atom_in_ranges_from_the_fermi_level": {"−1.5 to 0 eV": 1.04, "−0.3 to 0 eV": 0.78, "0 to 0.3 eV": 0.45, "0 to 1.5 eV": 0.41}, "shares_at_the_fermi_level_percent": {"Ir 5d": 69, "Cm 6d": 8, "P 3p": 6, "Cm 5f": 4, "the rest": 13}, "states_at_the_fermi_level_per_eV_per_atom_of_its_element": {"Cm 6d": 0.23, "Cm 5f": 0.11, "Ir 5d": 0.64, "P 3p": 0.17}}, "structure": {"cell": {"a": 3.996, "c": 10.562}, "sites": [["Cm", "2a", 0, 0, 0], ["Ir", "2a", 0, 0, 0.4194], ["Ir", "4b", 0, 0.5, 0.2452], ["P", "2a", 0, 0, 0.6308]], "relaxed_in": "r²SCAN", "starting_structure": "a guess, made by putting other elements into another crystal's structure, with its cell estimated from like compounds, by learned potentials and a fit to DFT's volumes"}, "ground_state": {"method": "r²SCAN", "program": "our DFT code", "energy_above_hull_meV_per_atom": 0, "magnetic_order": "ferromagnetic", "kind_of_order_is_decided_in_this_method": false}, "notes_on_the_results": {"notes": ["Within 1.5 eV of the Fermi level the density of states, per eV and atom and averaged over about 0.1 eV, is highest (1.70) at −0.90 eV. It stays above half of that from −1.38 to −0.63 eV. Within 1.5 eV of the Fermi level it is lowest (0.24) at the upper end of that range.", "The remaining notes are on the crystal's structure and ground state.", "The magnetic order is undecided, since the lowest states are too close to rank with confidence."]}, "run_times": {"this_property": ["Our DFT code, r²SCAN single point with density of states (5 atoms, 10×10×10 k-mesh, 18×18×18 k-mesh for the density of states, spin-polarised): 60 s on 16 vCPUs (Intel Xeon)."]}}